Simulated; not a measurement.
{"series": "Adsorption of ClF3 on bixbyite In₂O₃(111)", "what_changes": "how the surface is ended", "about": "These values are gathered from the members' own records, and the series may have further members that aren't given here. A pair of members is compared in the methods that have both. The methods disagree on it if two put it in opposite orders, each by more than any stated margin, and it's otherwise too close to tell if one is within that margin. Signs are counted likewise. A percentage is null where the mean size is within the margin. Agreement between methods doesn't show that they're right.", "quantities": [{"quantity": "adsorption energy, in eV", "methods_and_checks": ["Plane-wave PAW DFT, with one adsorbate in a periodic slab's cell. A learned potential proposed the poses, r²SCAN+rVV10 relaxed the best, and the other functionals took its lowest structure, which they relaxed again on metals and left as it was elsewhere, so another form may be lower in them. Each value is for the lowest structure found in which the adsorbate stays whole, counted from the clean slab and the free adsorbate, and is negative for binding. A member that reacted in every start, or in effect in its lowest structure, is missing. Reactions weren't searched for and no barrier was calculated, so a member with no remark on a lower product may be only metastable too. Members can also differ in their cell, as each one's coverage shows, and unlike surfaces in their slab's thickness and in how fully they're ended."], "members": [{"member": "bare bixbyite In₂O₃(111)", "note": "0.6 per nm²; F bonded to the surface's In at 2.13 Å, with 1 Cl–F bond much stretched; the search also met a lower product of a reaction, at -4.12 eV in r²SCAN+rVV10; its class is unchecked against measurements; its own record has a doubt", "r²SCAN+rVV10": -1.75, "rev-vdW-DF2": -1.51, "RPBE-D3": -1.27, "HSE06-D3": -1.41, "ωB97M-V": -1.34}, {"member": "fluorinated bixbyite In₂O₃(111), with 3.4 bridging F per nm²", "note": "0.6 per nm²; F bonded to the surface's In at 2.10 Å, with 1 Cl–F bond much stretched; the search also met a lower product of a reaction, at -2.93 eV in r²SCAN+rVV10; its class is unchecked against measurements; its own record has a doubt", "r²SCAN+rVV10": -1.5, "rev-vdW-DF2": -1.3, "RPBE-D3": -1.08, "HSE06-D3": -1.2, "ωB97M-V": -1.13}, {"member": "hydroxylated bixbyite In₂O₃(111), with 3.4 bridging OH per nm²", "note": "0.6 per nm²; F bonded to the surface's In at 2.12 Å, hydrogen-bonded, with 1 Cl–F bond much stretched; the search also met a lower product of a reaction, at -3.05 eV in r²SCAN+rVV10; its class is unchecked against measurements; its own record has a doubt", "r²SCAN+rVV10": -1.88, "rev-vdW-DF2": -1.65, "RPBE-D3": -1.44, "HSE06-D3": -1.62, "ωB97M-V": -1.56}], "agreement": {"margin": 0.05, "all methods": {"on_each_member's_sign": {"agree": 3, "disagree": 0}, "on_each_pair's_order": {"agree": 3, "disagree": 0}}, "rev-vdW-DF2 against r²SCAN+rVV10": {"on_each_member's_sign": {"agree": 3, "disagree": 0}, "on_each_pair's_order": {"agree": 3, "disagree": 0}, "mean_difference": 0.223, "mean_absolute_difference_as_percent_of_the_mean_size": 13.1, "mean_absolute_difference_in_changes_between_members_as_percent_of_their_mean_size": 10.5}, "RPBE-D3 against r²SCAN+rVV10": {"on_each_member's_sign": {"agree": 3, "disagree": 0}, "on_each_pair's_order": {"agree": 3, "disagree": 0}, "mean_difference": 0.447, "mean_absolute_difference_as_percent_of_the_mean_size": 26.1, "mean_absolute_difference_in_changes_between_members_as_percent_of_their_mean_size": 15.8}, "HSE06-D3 against r²SCAN+rVV10": {"on_each_member's_sign": {"agree": 3, "disagree": 0}, "on_each_pair's_order": {"agree": 3, "disagree": 0}, "mean_difference": 0.3, "mean_absolute_difference_as_percent_of_the_mean_size": 17.5, "mean_absolute_difference_in_changes_between_members_as_percent_of_their_mean_size": 21.1}, "ωB97M-V against r²SCAN+rVV10": {"on_each_member's_sign": {"agree": 3, "disagree": 0}, "on_each_pair's_order": {"agree": 3, "disagree": 0}, "mean_difference": 0.367, "mean_absolute_difference_as_percent_of_the_mean_size": 21.4, "mean_absolute_difference_in_changes_between_members_as_percent_of_their_mean_size": 23.7}}}]}